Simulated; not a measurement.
{"material": "CuBe2", "structure_type": "space group Fd-3m", "space_group": "Fd-3m (227)", "method": "Plane-wave PAW DFT, on a perfect, fully ordered crystal. r²SCAN, PBEsol and RPBE each relaxed it at 0 K within its space group, and searched its primitive cell for a lower electronic or magnetic state. Each keeps its own lattice. The main method is r²SCAN, whose lattice and moments any further method takes, with no such search. Spin–orbit coupling is left out unless it's named. The values are thermal means at 295 K over the interpolated bands' Fermi surface, of both spins. ρλ is the resistivity times the mean free path if every state has the same path, and at equal specularity and reflection a lower one usually means that walls and grain boundaries cost less. Its mean is that of the mean conductivity. The ballistic conductance is per area of the named plane. Sheets are counted in the double-zone scheme where the space group sticks bands together. These values have no lab check of their own.", "conventional_cell_by_method": {"r²SCAN": {"a_A": 5.9614}, "PBEsol": {"a_A": 5.9393}, "RPBE": {"a_A": 6.0561}}, "primitive_cell_in_r²SCAN": {"vectors_A": [[0.0, 2.9807, 2.9807], [2.9807, 0.0, 2.9807], [2.9807, 2.9807, 0.0]], "fractional_sites": [["Cu", 0.75, 0.75, 0.75], ["Cu", 0.5, 0.5, 0.5], ["Be", 0.125, 0.125, 0.125], ["Be", 0.125, 0.125, 0.625], ["Be", 0.125, 0.625, 0.125], ["Be", 0.625, 0.125, 0.125]]}, "by_method": {"r²SCAN": {"rho_lambda_1e-16_ohm_m2": 13.3, "ballistic_conductance_1e15_S_m2": {"(001)": 0.573, "(110)": 0.56, "(111)": 0.552, "mean over all planes": 0.563}, "area_of_both_spins_per_A2": 22.9, "mean_speed_1e5_m_s": 9.42, "states_per_eV_and_atom": 0.139}, "PBEsol": {"rho_lambda_1e-16_ohm_m2": 13.3, "ballistic_conductance_1e15_S_m2": {"(001)": 0.576, "(110)": 0.562, "(111)": 0.554, "mean over all planes": 0.565}, "area_of_both_spins_per_A2": 23.0, "mean_speed_1e5_m_s": 8.96, "states_per_eV_and_atom": 0.145}, "RPBE": {"rho_lambda_1e-16_ohm_m2": 13.4, "ballistic_conductance_1e15_S_m2": {"(001)": 0.57, "(110)": 0.556, "(111)": 0.548, "mean over all planes": 0.56}, "area_of_both_spins_per_A2": 22.8, "mean_speed_1e5_m_s": 8.92, "states_per_eV_and_atom": 0.154}, "r²SCAN with spin–orbit coupling": {"rho_lambda_1e-16_ohm_m2": 13.3, "ballistic_conductance_1e15_S_m2": {"(001)": 0.572, "(110)": 0.56, "(111)": 0.551, "mean over all planes": 0.563}, "area_of_both_spins_per_A2": 22.9, "mean_speed_1e5_m_s": 9.4, "states_per_eV_and_atom": 0.14}, "LAK": {"rho_lambda_1e-16_ohm_m2": 13.4, "ballistic_conductance_1e15_S_m2": {"(001)": 0.569, "(110)": 0.556, "(111)": 0.548, "mean over all planes": 0.559}, "area_of_both_spins_per_A2": 22.8, "mean_speed_1e5_m_s": 9.38, "states_per_eV_and_atom": 0.139}, "TASK": {"rho_lambda_1e-16_ohm_m2": 13.1, "ballistic_conductance_1e15_S_m2": {"(001)": 0.58, "(110)": 0.567, "(111)": 0.559, "mean over all planes": 0.57}, "area_of_both_spins_per_A2": 23.2, "mean_speed_1e5_m_s": 10.3, "states_per_eV_and_atom": 0.128}, "HSE06": {"rho_lambda_1e-16_ohm_m2": 13.1, "ballistic_conductance_1e15_S_m2": {"(001)": 0.582, "(110)": 0.57, "(111)": 0.561, "mean over all planes": 0.573}, "area_of_both_spins_per_A2": 23.3, "mean_speed_1e5_m_s": 10.8, "states_per_eV_and_atom": 0.125}}, "mean_rho_lambda": {"range_across_methods_as_percent_of_their_mean": 2.3, "over_copper's_in_the_same_functional": {"r²SCAN": 2.03, "PBEsol": 2.03, "RPBE": 1.94, "r²SCAN with spin–orbit coupling": 2.02, "LAK": 2.03, "TASK": 2.0, "HSE06": 1.99}}, "sheets_in_r²SCAN_at_0_K_with_at_least_1_percent_of_the_area": [{"copies": 1, "form": "closed, around holes", "percent_of_the_area": 39.0, "mean_speed_1e5_m_s": 8.5}, {"copies": 3, "form": "closed, around electrons", "percent_of_the_area": 51.0, "mean_speed_1e5_m_s": 10.6}, {"copies": 1, "form": "closed, around holes", "percent_of_the_area": 5.9, "mean_speed_1e5_m_s": 6.52}, {"copies": 1, "form": "closed, around holes", "percent_of_the_area": 2.1, "mean_speed_1e5_m_s": 7.34}, {"copies": 6, "form": "closed, around holes", "percent_of_the_area": 2.7, "mean_speed_1e5_m_s": 7.73}], "percent_of_the_projected_states_within_0.1_eV_of_the_Fermi_level_in_r²SCAN": {"Cu s": 12, "Cu p": 13, "Cu d": 21, "Be s": 12, "Be p": 42}, "run_times": ["r²SCAN relaxation of the crystal, with a search for lower electronic states, in the DFT code (6 atoms): 22 s on 32 vCPUs (Intel Xeon).", "PBEsol relaxation of the crystal, with a search for lower electronic states, in the DFT code (6 atoms): 27 s on 32 vCPUs (Intel Xeon).", "RPBE relaxation of the crystal, with a search for lower electronic states, in the DFT code (6 atoms): 30 s on 32 vCPUs (Intel Xeon).", "r²SCAN Fermi surface, in the DFT code (6 atoms): 13 s on 16 vCPUs (Intel Xeon).", "PBEsol Fermi surface, in the DFT code (6 atoms): 5 s on 16 vCPUs (AMD EPYC).", "RPBE Fermi surface, in the DFT code (6 atoms): 8 s on 16 vCPUs (Intel Xeon 6975P-C).", "r²SCAN with spin–orbit coupling Fermi surface, in the DFT code (6 atoms): 22 s on 16 vCPUs (AMD EPYC 9755).", "LAK Fermi surface, in the DFT code (6 atoms): 13 s on 16 vCPUs (Intel Xeon).", "TASK Fermi surface, in the DFT code (6 atoms): 14 s on 16 vCPUs (Intel Xeon).", "HSE06 Fermi surface, in the DFT code (6 atoms): 38 s on 16 vCPUs (AMD EPYC 9755)."]}